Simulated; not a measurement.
{"reaction": "Ir(MeCp) + H2S → IrH(MeCp)(SH)", "what": "Oxidative addition in the gas: the metal inserts into the S–H bond of H2S.", "abbreviations": {"MeCp": "methylcyclopentadienyl, C6H7"}, "about": "One reaction of two uncharged molecules in the gas. The first is a precursor for atomic layer or chemical vapour deposition, a fragment of one or the product of its earlier exchanges, and the other a co-reactant, etchant, by-product or radical that it may meet. Such reactions run where doses overlap, and are only analogues of those on a surface. The reaction was listed by rule, so the same pair may react faster in another way, and its molecules may never have been made. Each is taken as a monomer, though some, such as BH3 and many of Al's, dimerise. Formulas show which atoms are joined, and no multiple bonds.", "method": {"program": "PySCF 2.15.1, in Gaussian basis sets with density fitting. Elements beyond Kr have scalar-relativistic core potentials, and lighter ones no relativity.", "search": "The learned potential OrbMol-v2 searched each molecule's shapes, conformers and spins. It sought the path from random guesses with the bonds half made, and by drawing the free molecules together, and followed each saddle down on both sides. Isomers of one complex are taken to interconvert freely.", "structures": "The lowest few forms of each molecule and the lowest path's saddles were relaxed in ωB97X-D3(BJ), in def2-TZVP with def2-SVP on C and H. So were that path's intermediates, and the reactants' complex and the deepest one where the potential binds them by over 34 kJ/mol, in one whole spin. That functional also gave the harmonic vibrations (by finite differences), the dipoles, the Mayer bond orders and the Hirshfeld charges, whose free atoms are spherical, spin-restricted Hartree–Fock ones.", "energies": "Single points on those structures in def2-TZVPD, with no counterpoise correction. ωB97M-V is the main method, and each molecule has the spin that is lowest in it. Open shells are unrestricted, and so is a singlet saddle, pair's complex or molecule with a partly filled d shell, where ωB97X-D3(BJ) finds that lower. Those states were tested for stability only in that functional, from which the others start. The d⁰ molecules of Cr, Ru and Os were tested too, unless a doubt says otherwise, but are taken as open shells only where all four functionals prefer that by 8 kJ/mol or more, since exact exchange favours it. Other singlet molecules are restricted and untested. r²SCAN has no exact exchange, and usually puts barriers too low. Spin–orbit coupling is left out, but for the levels of free O, OH and halogen atoms, which are from separate first-order PBE0 runs in our DFT code.", "CCSD(T)": "On restricted Hartree–Fock orbitals with a frozen core, in def2-TZVPP, plus MP2's change on going to def2-QZVPP. It isn't extrapolated to a complete basis. Transition metals' outer s and p shells, and the d shells of Ga to Br and In to I, are correlated in these valence bases with no counterpoise correction, which overbinds their saddles and complexes (by up to 26 kJ/mol, or 39%, in a few tests in MP2).", "thermal_terms": "Ideal gases at 1 bar, of rigid rotors with unscaled harmonic vibrations, each in one conformer. The entropy of modes under about 100 cm⁻¹ is damped by Grimme's formula. All the methods share these terms.", "rates": "Transition-state theory from the free reactants over each saddle, with Eckart's tunnelling. That is in series with their meeting, as hard spheres 5 Å across, and with the products' parting, by detailed balance with such a meeting (or for a single product, with its falling apart at kT/h). They're forward rates, in the limit of high pressure, with any complex in a steady state. An error of 10 kJ/mol changes one eightfold at 300 °C. The shared entropies' error can be tenfold too, and isn't in the spread."}, "known_errors": ["Against measurements on small molecules, ωB97M-V missed three of our five marks. Its reaction enthalpies are off by 7 kJ/mol on average (8%) in 27 cases with no transition metal, which passed, and by 20 (24%) in 14 with one, which missed. Its 16 rates of abstraction are off threefold on average, which passed. Its 12 other rates are off twentyfold, and their changes between like cases by 106%, which missed. The worst are its only two of transition metals: Ti(NMe2)4 with NH3 is ten million times too slow, for no known reason, and Fe(CO)4 with H2, which changes spin, 20,000 times too fast. Its 20 activation energies are off by 7 kJ/mol (42%), which missed. In that order CCSD(T), which lacks that Ti case, is off by 6%, 16%, elevenfold, eightfold and 21%. Four more cases have no calculated rate. Nearly all the rates are of silanes and germanes, and none is of Mo, W, Ru, Rh or Ir, nor of an exchange between centres, a silylation, an addition to an oxo or a transfer of O.", "In 47 random cases with a rate, most of them small, a separate search from other random starts gave one over ten times higher in 1 (2%), by 300,000 times, and over ten times lower in 2.", "DFT refines only the potential's lowest saddle for a stage, unless that fails. "], "molecules": {"Ir(MeCp)": {"spin": "triplet", "other_spins_over_it_kJ_mol": {"singlet": {"ωB97M-V": 32.2, "PW6B95-D3(BJ)": 19.5, "PBE0-D3(BJ)": 25.1, "r²SCAN-D4": 26.0}}, "charges_e": ["Ir +0.03"], "dipole_D": 0.5, "symmetry_number": 1}, "H2S": {"spin": "singlet", "reacting_bonds": ["S–H 1.34 Å, order 0.99"], "charges_e": ["S -0.13"], "dipole_D": 1.16, "symmetry_number": 2}, "IrH(MeCp)(SH)": {"spin": "singlet", "reacting_bonds": ["Ir–S 2.22 Å, order 1.24", "Ir–H 1.60 Å, order 0.93"], "charges_e": ["Ir +0.07"], "dipole_D": 4.03, "symmetry_number": 1}}, "the_parted_bond_in_the_product": "S–H 2.65 Å, order 0.00", "reaction_enthalpy_at_298_K_kJ_mol": {"ωB97M-V": -357.8, "PW6B95-D3(BJ)": -364.3, "PBE0-D3(BJ)": -370.3, "r²SCAN-D4": -376.7, "CCSD(T)": -381.3, "range": "23.5 kJ/mol, 6% of their mean size", "signs": "agree"}, "of_which_zero_point_kJ_mol": 13.6, "reaction_entropy_at_298_K_J_mol_K": -172.9, "ωB97M-V_reaction_free_energy_at_1_bar_kJ_mol": {"100 °C": -293.0, "200 °C": -275.4, "300 °C": -257.9, "400 °C": -240.5}, "paths": [{"whole_spin": "singlet", "tries": 80, "path": "The lowest found. A lower one may exist.", "stages": [{"saddle_between": "the reactants' complex and the product, by descents in DFT", "imaginary_mode_cm-1": "188i", "enthalpy_over_the_free_reactants_at_298_K_kJ_mol": {"ωB97M-V": -121.3, "PW6B95-D3(BJ)": -130.1, "PBE0-D3(BJ)": -133.2, "r²SCAN-D4": -135.1, "CCSD(T)": -143.8, "range": "22.5 kJ/mol, 17% of their mean size", "signs": "agree"}, "of_which_zero_point_kJ_mol": 5.5, "entropy_at_298_K_J_mol_K": -168.1, "parting": ["S–H 1.40 Å, order 0.82"], "forming": ["Ir–S 2.22 Å, order 1.01", "Ir–H 2.15 Å, order 0.15"], "charge_on_the_first_reactants_atoms_e": -0.15, "structure_Å": "Ir 0.00 0.00 0.00; C 0.12 1.19 2.95; H -0.62 1.96 2.70; H 0.02 0.95 4.02; H 1.12 1.62 2.79; C -0.08 -0.03 2.11; C -1.39 -0.65 1.86; H -2.35 -0.21 2.12; C -1.18 -1.80 1.12; H -1.94 -2.44 0.67; C 0.27 -1.93 0.91; H 0.74 -2.76 0.38; C 0.95 -0.95 1.70; H 2.01 -0.88 1.90; S -0.17 1.34 -1.76; H -1.44 1.28 -2.27; H 0.20 0.05 -2.14"}]}, {"whole_spin": "triplet", "tries": 176, "path": "The lowest found. A lower one may exist.", "stages": [{"saddle_between": "the reactants' complex and the product, by descents on the potential, whose saddle is like this one", "imaginary_mode_cm-1": "728i", "enthalpy_over_the_free_reactants_at_298_K_kJ_mol": {"ωB97M-V": -138.1, "PW6B95-D3(BJ)": -141.2, "PBE0-D3(BJ)": -150.9, "r²SCAN-D4": -152.8, "range": "14.7 kJ/mol, 10% of their mean size", "signs": "agree"}, "of_which_zero_point_kJ_mol": 5.7, "entropy_at_298_K_J_mol_K": -151.7, "parting": ["S–H 1.39 Å, order 0.83"], "forming": ["Ir–S 2.32 Å, order 0.75", "Ir–H 2.16 Å, order 0.15"], "charge_on_the_first_reactants_atoms_e": -0.16, "spin_on_them": 1.84, "structure_Å": "Ir 0.00 0.00 0.00; C -0.62 2.79 1.89; H -0.73 3.42 0.99; H -1.27 3.20 2.68; H 0.42 2.87 2.23; C -0.97 1.37 1.59; C -1.97 0.92 0.65; H -2.58 1.57 0.03; C -2.02 -0.51 0.69; H -2.70 -1.14 0.13; C -1.06 -0.96 1.66; H -0.89 -1.99 1.97; C -0.43 0.21 2.22; H 0.34 0.21 3.00; S 1.68 1.06 -1.19; H 2.11 0.16 -2.10; H 2.13 0.30 -0.11"}], "lowest_complexes_found": [{"what": "the reactants' complex", "enthalpy_over_the_free_reactants_at_298_K_kJ_mol": {"ωB97M-V": -159.4, "PW6B95-D3(BJ)": -160.4, "PBE0-D3(BJ)": -171.5, "r²SCAN-D4": -173.4, "range": "14.0 kJ/mol, 8% of their mean size", "signs": "agree"}, "entropy_at_298_K_J_mol_K": -148.0, "parting": ["S–H 1.35 Å, order 0.93"], "forming": ["Ir–S 2.27 Å, order 0.89", "Ir–H 2.99 Å, order 0.00"], "charge_on_the_first_reactants_atoms_e": -0.17, "spin_on_them": 1.88}]}], "rates": {"whole_spin": "triplet", "°C": [100, 200, 300, 400], "log10_rate_constant_cm3_per_molecule_and_s": {"ωB97M-V": [-9.4, -9.3, -9.3, -9.3], "PW6B95-D3(BJ)": [-9.4, -9.3, -9.3, -9.3], "PBE0-D3(BJ)": [-9.4, -9.3, -9.3, -9.3], "r²SCAN-D4": [-9.4, -9.3, -9.3, -9.3], "range": [0.0, 0.0, 0.0, 0.0]}, "ωB97M-V_log10_chance_per_collision": [0.0, 0.0, 0.0, 0.0], "ωB97M-V_limited_at_300_°C_by": "the reactants' meeting, so this is only a ceiling, and the need to line up can make the real rate far lower", "ωB97M-V_tunnelling_factor_at_the_highest_saddle": [1.0, 1.0, 1.0, 1.0]}, "doubts": ["A single product has to lose its energy in collisions, so at a reactor's low pressure the rate can be far lower, or the product may fall apart in another way.", "An open 5d shell has strong spin–orbit coupling, which is left out, and can move these energies by tens of kJ/mol.", "Some of these results are doubtful; see the notes after them."], "notes_on_the_results": {"doubts": ["The rate is the triplet path's, which the products in their lowest spins can reach only by a change of spin. That crossing wasn't calculated, and can make it far slower, unless they can first form in that spin at little cost.", "Its highest saddle lies below the free reactants in electronic energy, where transition-state theory overstates the rate. No barrier was sought on the way into the complex before it."]}, "run_times": ["search over shapes, conformers and spins, with the learned potential OrbMol-v2, 3 runs (3 to 17 atoms): 6 to 100 s each on 4 vCPUs (AMD EPYC, Intel Xeon).", "ωB97X-D3(BJ) relaxations and vibrations, and single points in four functionals, in PySCF, 2 runs (14 to 17 atoms): 2,446 to 3,401 s each on 8 vCPUs (AMD EPYC).", "ωB97X-D3(BJ) relaxations and vibrations, and single points in four functionals, in PySCF (3 atoms): 7 s on 4 vCPUs (Intel Xeon).", "search for a reaction's path, with the learned potential OrbMol-v2, 3 runs (17 atoms): 358 to 444 s each on 16 vCPUs (AMD EPYC, Intel Xeon).", "ωB97X-D3(BJ) single points along a path, and a saddle search from its top, in PySCF (17 atoms): 5,702 s on 8 vCPUs (AMD EPYC).", "CCSD(T) in a triple-zeta basis, and MP2 in that and a quadruple-zeta one, in PySCF, 3 runs (14 to 17 atoms): 6,857 to 14,783 s each on 32 vCPUs (AMD EPYC).", "ωB97X-D3(BJ) saddle search and vibrations, and single points in four functionals, in PySCF (17 atoms): 1,844 s on 8 vCPUs (AMD EPYC).", "ωB97X-D3(BJ) relaxation of a complex, its vibrations, and single points in four functionals, in PySCF (17 atoms): 1,485 s on 8 vCPUs (AMD EPYC).", "CCSD(T) in a triple-zeta basis, and MP2 in that and a quadruple-zeta one, in PySCF (3 atoms): 4 s on 4 vCPUs (AMD EPYC)."]}